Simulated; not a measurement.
{"interface": "coincidence interface of Cu(111) with bcc Ta(110)", "series": ["Clean interfaces of Cu(111) with liners and caps", "Clean interfaces of conductors with bcc Ta(110)"], "method": "Plane-wave PAW r²SCAN in our DFT code, at 0 K, with a smooth cutoff centred on 450 eV. The cell is a superlattice of 138 atoms and 77 Å², with no vacuum. The wire, Cu, has its own lattice, and its partner is strained to fit. The atoms and the period were relaxed with 3×3 k-points in the plane and 0.25 eV of Gaussian smearing. The works are from single points with 5×5 k-points and 0.2 eV, extrapolated to no smearing, each with a search for lower electronic states, magnetic ones included. The superlattice's k-points are staggered along z on purpose, for which our DFT code can warn of an asymmetric mesh. A parted cell has 13 Å of vacuum and a dipole correction, and was shaken and relaxed, with the atoms at the superlattice's second interface held. No reconstruction of a bare face was searched for. r²SCAN+rVV10, PBEsol and RPBE are single points on those structures, scaled to their own volumes of Cu.", "search": "The learned potentials PET-MAD-XS and PET-MAD proposed forms of a slab, in two independent searches. They made 72 relaxations and 96 short anneals, over translations of one crystal and over the number of Cu atoms at the interface. DFT's low forms then had 24 anneals of 20 ps on another learned potential. The orientation and the partner's termination were chosen, and not searched. The interface was kept sharp, so mixing and reaction weren't tried. r²SCAN relaxed 19 of the forms. The lowest (on the finer mesh, where several were close), or a more symmetric one within 0.03 eV of it, was closed into the superlattice, whose second interface is as cut. That was relaxed again when shaken, and with the potential's likeliest vacancies and extra Cu atoms. Nothing there was over 0.05 eV lower.", "known_errors": "On the same structures of nine interfaces with small repeats and no magnetic metal, two of them with compound wires, VASP's r²SCAN (with rVV10 for one), on other k-points, gave works of separation within 0.05 J/m², and within 1.4%, of our DFT code's. In 12 interfaces with elemental wires that were drawn at random, and in five on SiO2, further anneals of twice the length, from another seed, found no form over 0.05 eV lower. No conductor's thickness was tested. A real liner is often amorphous, off its formula, oxidised or mixed with the wire, and a small cell has no widely spaced misfit dislocations.", "lab_check": "This sort missed its lab check, of works of adhesion. Differences between pairs were off by 1.35 J/m², or 143% of their measured size. Ours was the weakest of the one to three interfaces that we calculated for a pair. Those are at 0 K, and their bare faces can be far more reactive than real ones, while most measurements were made hot.", "works": {"about": "The work of adhesion parts the two materials, and leaves a perfect face of Cu. It's also the work of separation. The last work parts the wire itself, and leaves its 14 nearest atoms in the cell on the partner, in the nearest minimum.", "work_of_adhesion_J_m2": {"r²SCAN": 3.49, "r²SCAN+rVV10": 4.08, "PBEsol": 3.62, "RPBE": 2.77}, "work_of_parting_within_the_wire_J_m2": {"r²SCAN": 3.08, "r²SCAN+rVV10": 3.69, "PBEsol": 3.21, "RPBE": 2.19}, "weaker_cut_by_the_works_of_separation_and_of_parting": {"within the wire": ["r²SCAN", "r²SCAN+rVV10", "PBEsol", "RPBE"]}}, "r²SCAN": {"surface_cells_of_wire_and_partner": [14, 10], "angle_between_their_shortest_lattice_vectors_deg": 10.2, "wire_strain_percent": 0, "partner_principal_strains_percent": [3.1, -2.7], "wire_thickness_A": 14.7, "partner_thickness_A": 9.2, "wire_atoms_in_a_full_layer": 14, "wire_atoms_added_at_the_interface": 0, "wires_outer_layers": [{"atoms": 14, "spacing_from_the_partners_first_layer_A": 2.31}], "pairs_across_the_interface": {"Cu-Ta": {"shortest_A": 2.53, "within_3.62_A": {"pairs_per_nm2": 58.1, "mean_A": 2.99}}}, "layers": {"the wire's first layer": {"Cu": {"atoms": 14, "bader_charge_e": -0.21, "range_of_heights_A": 0.39}}, "the partner's first layer": {"Ta": {"atoms": 10, "bader_charge_e": 0.23, "range_of_heights_A": 0.11}}, "the wire's middle": {"Cu": {"atoms": 14, "bader_charge_e": 0.0}}, "the partner's middle": {"Ta": {"atoms": 20, "bader_charge_e": 0.07}}}, "work_functions_of_the_bare_faces_eV": {"wire": 4.85, "partner, as strained": 4.84}, "with_more_or_fewer_of_the_wires_atoms": {"about": "These are on the relaxations' mesh, with atoms taken from or given to bulk Cu. The search's slabs have only about 8 Å of the wire, with a free face, and could slide and rebuild. The defects began in the wire's first two layers, and were relaxed with the period and the second interface held, so the two can differ.", "lowest_formation_energy_found_in_the_superlattice_eV": {"vacancy": 0.51}, "lowest_slab_found_by_atoms_added_eV": {"-4": 1.85, "-3": 1.39, "-2": 0.89, "-1": 0.45, "0": 0.0, "+1": 1.78}}}, "structure": {"about": "The superlattice's repeat, relaxed in r²SCAN, in Å. The interface is at z = 11.99, with the wire below it, and x is the wire's [-101].", "cell": [[7.585, 4.379, 0.0], [-2.528, 8.758, 0.0], [0.913, 1.747, 23.986]], "atoms": ["Cu 2.821 2.097 0.336", "Cu -0.958 8.679 0.374", "Cu 6.603 4.246 0.393", "Cu 4.076 4.255 0.402", "Cu 0.264 2.052 0.414", "Cu 2.819 10.822 0.417", "Cu 5.364 10.847 0.455", "Cu 1.535 4.219 0.503", "Cu 5.324 6.427 0.508", "Cu 1.545 8.656 0.508", "Cu 4.088 8.609 0.515", "Cu 2.817 6.392 0.557", "Cu -1.017 4.249 0.595", "Cu 0.258 6.468 0.603", "Cu 1.584 1.357 2.468", "Cu 5.370 3.533 2.485", "Cu 5.368 12.301 2.491", "Cu 2.844 3.530 2.500", "Cu 6.633 5.714 2.510", "Cu 1.563 10.113 2.511", "Cu 4.082 10.097 2.529", "Cu 0.294 3.515 2.560", "Cu 4.091 5.702 2.562", "Cu 2.804 7.897 2.572", "Cu 0.280 7.926 2.575", "Cu 1.543 5.702 2.592", "Cu 5.326 7.889 2.600", "Cu -1.000 5.717 2.609", "Cu 0.334 0.615 4.554", "Cu 4.118 2.803 4.564", "Cu 1.591 2.803 4.568", "Cu 4.111 11.553 4.569", "Cu 5.380 4.989 4.572", "Cu 0.312 9.372 4.599", "Cu 2.832 4.984 4.606", "Cu 6.625 7.174 4.606", "Cu 2.826 9.354 4.611", "Cu 0.285 4.979 4.640", "Cu -0.973 7.174 4.641", "Cu 4.074 7.165 4.644", "Cu 1.548 7.165 4.647", "Cu 5.332 9.353 4.657", "Cu 6.666 4.253 6.602", "Cu 0.339 2.079 6.613", "Cu 4.123 4.267 6.620", "Cu 2.858 10.801 6.635", "Cu 2.862 2.071 6.638", "Cu 1.574 4.266 6.651", "Cu 5.371 6.453 6.654", "Cu -0.943 8.630 6.681", "Cu 1.575 8.613 6.698", "Cu 6.617 8.633 6.702", "Cu 2.821 6.437 6.713", "Cu 5.355 10.805 6.719", "Cu 0.296 6.435 6.726", "Cu 4.082 8.612 6.744", "Cu 2.881 12.259 8.606", "Cu 6.682 5.720 8.619", "Cu 2.849 3.577 8.654", "Cu 1.578 1.361 8.694", "Cu 1.593 10.069 8.699", "Cu 0.341 3.541 8.707", "Cu 4.131 5.748 8.712", "Cu 5.359 12.260 8.754", "Cu 0.318 7.904 8.792", "Cu 5.402 7.916 8.800", "Cu 1.589 5.712 8.813", "Cu -0.938 5.722 8.818", "Cu 4.095 10.047 8.835", "Cu 2.844 7.870 8.876", "Cu 5.470 4.942 10.582", "Cu 1.572 11.625 10.588", "Cu 6.773 7.073 10.748", "Cu 0.236 9.485 10.766", "Cu 1.679 2.875 10.791", "Cu 5.351 13.702 10.794", "Cu 0.353 4.892 10.882", "Cu -0.980 7.272 10.890", "Cu 3.028 5.100 10.891", "Cu 3.970 11.465 10.895", "Cu 5.466 9.455 10.958", "Cu 1.481 7.085 10.963", "Cu 4.307 7.266 10.975", "Cu 2.665 9.281 10.976", "Ta 5.214 5.227 13.090", "Ta 1.712 11.303 13.096", "Ta 0.951 1.716 13.114", "Ta 1.935 4.339 13.149", "Ta 6.234 7.860 13.151", "Ta 5.017 12.223 13.158", "Ta 0.705 8.672 13.162", "Ta -0.325 6.079 13.182", "Ta 2.952 6.961 13.196", "Ta 4.001 9.587 13.199", "Ta 6.884 5.657 15.396", "Ta 0.063 10.893 15.399", "Ta 3.604 4.763 15.411", "Ta 3.345 11.783 15.419", "Ta 0.315 3.900 15.435", "Ta -0.954 8.272 15.445", "Ta 4.607 7.395 15.462", "Ta 2.341 9.153 15.472", "Ta 5.618 10.027 15.477", "Ta 1.329 6.522 15.478", "Ta 0.953 1.705 17.719", "Ta 5.242 5.210 17.720", "Ta 1.701 11.338 17.724", "Ta 1.964 4.338 17.736", "Ta 4.996 12.218 17.750", "Ta 6.256 7.832 17.764", "Ta 0.697 8.707 17.776", "Ta 2.967 6.970 17.788", "Ta 3.980 9.597 17.796", "Ta -0.313 6.076 17.802", "Ta 0.043 10.903 19.997", "Ta 3.619 4.770 20.002", "Ta 6.896 5.652 20.015", "Ta 3.338 11.817 20.033", "Ta -0.975 8.268 20.037", "Ta 0.338 3.872 20.048", "Ta 4.634 7.392 20.050", "Ta 5.619 10.016 20.083", "Ta 2.330 9.189 20.098", "Ta 1.357 6.507 20.109", "Cu 1.385 11.192 22.220", "Cu 2.270 4.449 22.222", "Cu 5.094 4.630 22.236", "Cu 1.108 2.260 22.237", "Cu 0.084 9.008 22.298", "Cu 5.026 13.202 22.303", "Cu 3.554 6.615 22.310", "Cu 6.220 6.824 22.319", "Cu 6.289 11.154 22.401", "Cu 4.904 8.844 22.408", "Cu 3.815 10.988 22.425", "Cu 7.389 9.021 22.455", "Cu 2.482 8.844 22.604", "Cu 1.112 6.769 22.619"]}, "run_times": ["search for the interface's forms with the learned potentials PET-MAD-XS and PET-MAD, 2 runs (96 atoms): 556 to 783 s each on 16 vCPUs (AMD EPYC).", "r²SCAN relaxation of a bulk crystal, in our DFT code, 2 runs (2 to 4 atoms): 8 to 9 s each on 8 vCPUs (AMD EPYC).", "r²SCAN relaxation, in our DFT code, 9 runs (92 to 97 atoms): 154 to 305 s each on 16 vCPUs (AMD EPYC).", "r²SCAN relaxation, in our DFT code, 19 runs (92 to 139 atoms): 14 to 30 s each on one H200.", "anneals by molecular dynamics, and relaxations with a learned potential, and not DFT, 6 runs (92 to 97 atoms): 364 to 430 s each on one shared H100.", "search for the second interface's translation with the learned potential PET-MAD (138 atoms): 187 s on 8 vCPUs (AMD EPYC).", "r²SCAN relaxation, in our DFT code (138 atoms): 16 s on one H100.", "search for vacancies and extra atoms with the learned potential PET-MAD (138 atoms): 181 s on 16 vCPUs (AMD EPYC).", "r²SCAN single point, in our DFT code, 2 runs (138 atoms): 65 to 98 s each on one H100.", "r²SCAN+rVV10 relaxation of a bulk crystal, in our DFT code (4 atoms): 9 s on 8 vCPUs (AMD EPYC).", "r²SCAN+rVV10 single point, in our DFT code, 3 runs (138 atoms): 81 to 94 s each on one H200.", "PBEsol relaxation of a bulk crystal, in our DFT code (4 atoms): 7 s on 8 vCPUs (AMD EPYC).", "PBEsol single point, in our DFT code (138 atoms): 38 s on one H100.", "RPBE relaxation of a bulk crystal, in our DFT code (4 atoms): 9 s on 8 vCPUs (AMD EPYC).", "RPBE single point, in our DFT code, 3 runs (138 atoms): 40 to 50 s each on one H200.", "PBEsol single point, in our DFT code, 2 runs (138 atoms): 48 to 49 s each on one H200.", "r²SCAN single point, in our DFT code (138 atoms): 99 s on one H200."]}